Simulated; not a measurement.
{"series": "Substitutional Mg at the 1/2⟨111⟩ edge dislocation in bcc elements", "what_changes": "the host", "about": "These values are gathered from the members' own records, and the series may have further members that aren't given here. A pair of members is compared in the methods that have both. The methods disagree on it if two put it in opposite orders, each by more than any stated margin, and it's otherwise too close to tell if one is within that margin. Signs are counted likewise. A percentage is null where the mean size is within the margin. Agreement between methods doesn't show that they're right.", "quantities": [{"quantity": "the binding energy at the best place found, in eV (positive for attraction)", "methods_and_checks": ["Plane-wave PAW DFT, on periodic arrays of dislocations 1 to 4 nm apart. PBEsol relaxed the structures, or RPBE those of Fe, Co and Ni, and the other methods are single points. This kind of calculation narrowly missed its check against measurements. r²SCAN gave 9 of 13 bindings within a factor of 1.5 (median error 18%), while H in Al, N in Fe, O in Ta and Ag in Al were 36 to 70% too weak. Differences between like cases had 13 of 16 signs right, but a median error of 53%, where 50% was allowed. That covers only the hosts Al, Fe, Ni, Cu, Ag, Ta and W."], "members": [{"member": "Nb", "PBEsol": 0.33, "r²SCAN": 0.3, "RPBE": 0.32}, {"member": "Mo", "PBEsol": 0.67, "r²SCAN": 0.7, "RPBE": 0.68}, {"member": "Ta", "PBEsol": 0.37, "r²SCAN": 0.33, "RPBE": 0.34}, {"member": "W", "PBEsol": 0.87, "r²SCAN": 1.01, "RPBE": 0.92}], "agreement": {"margin": 0.03, "all methods": {"on_each_member's_sign": {"agree": 4, "disagree": 0}, "on_each_pair's_order": {"agree": 5, "disagree": 0, "too_close_to_tell": 1}}, "r²SCAN against PBEsol": {"on_each_member's_sign": {"agree": 4, "disagree": 0}, "on_each_pair's_order": {"agree": 5, "disagree": 0, "too_close_to_tell": 1}, "mean_difference": 0.025, "mean_absolute_difference_as_percent_of_the_mean_size": 10.7, "mean_absolute_difference_in_changes_between_members_as_percent_of_their_mean_size": 31.2}, "RPBE against PBEsol": {"on_each_member's_sign": {"agree": 4, "disagree": 0}, "on_each_pair's_order": {"agree": 5, "disagree": 0, "too_close_to_tell": 1}, "mean_difference": 0.005, "mean_absolute_difference_as_percent_of_the_mean_size": 4.5, "mean_absolute_difference_in_changes_between_members_as_percent_of_their_mean_size": 13.5}}}]}